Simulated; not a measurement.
{"material": "amorphous Si₅₃Ta₄₁Ti₆ oxynitride with 9% N", "family": "silicate, aluminate and oxynitride glasses", "design": {"Al": 0, "Mg": 0, "Sr": 0, "La": 0, "Y": 0, "Sc": 0, "Ta": 41, "Ti": 6, "nitrogen": 9}, "nominal_atomic_percent": {"Si": 17.04, "Ta": 13.18, "Ti": 1.93, "O": 61.74, "N": 6.11}, "method": "One small cell of this glass, which a learned potential quenched from the melt. r²SCAN in the DFT code relaxed the atoms without spin, in a cell whose volume the potential had set, and HSE06 was run on the result. A gap lies between a cell's highest filled and lowest empty levels at Γ, so tail and defect states count. The formation energy is from the elements' crystals and O₂ and N₂ molecules, with no correction. The quench is many orders of magnitude faster than any real melt's, and the glass has no hydrogen or pores, so a deposited film may be denser or lighter. This composition may crystallise, unmix or lose nitrogen when it is really melted.", "check_against_measurements": "None of these values has been checked against measurements.", "atoms_in_the_cell": {"N": 5, "O": 50, "Si": 14, "Ta": 11, "Ti": 1}, "shows_crystalline_order": false, "formation_energy_ev_per_atom": -2.709, "r2scan_gap_ev": 1.364, "hse06_gap_ev": 2.402, "relaxation": {"converged": true, "steps": 10, "energy_change_ev": -0.258, "largest_force_left_ev_per_angstrom": 0.059}, "structure_from_the_learned_potential": {"cubic_cell_side_angstrom": 10.806, "positions_angstrom": {"N": [[10.638, 2.124, 2.597], [7.325, 2.982, 3.105], [1.43, 7.527, 3.34], [4.176, 4.76, 2.148], [3.683, 4.099, 10.308]], "O": [[1.78, 10.103, 9.4], [6.124, 0.397, 4.862], [10.368, 4.241, 4.459], [10.253, 10.097, 2.716], [8.677, 1.08, 1.136], [9.356, 7.525, 3.377], [7.962, 4.348, 5.66], [1.649, 6.13, 0.759], [3.398, 8.519, 10.51], [1.149, 9.126, 0.952], [8.889, 0.757, 4.365], [1.167, 0.611, 7.033], [3.293, 1.442, 0.409], [2.348, 2.146, 8.919], [7.372, 3.035, 8.679], [4.935, 3.737, 4.78], [9.931, 0.072, 8.678], [9.619, 4.389, 7.671], [2.945, 5.699, 4.296], [6.287, 3.855, 0.573], [8.876, 6.798, 5.914], [3.648, 7.434, 6.263], [5.079, 9.685, 6.803], [10.102, 7.228, 0.868], [6.984, 6.001, 3.557], [0.954, 7.608, 9.617], [1.715, 9.135, 5.658], [7.697, 5.86, 9.471], [5.826, 1.162, 1.351], [5.398, 6.125, 0.017], [0.177, 1.666, 10.54], [9.0, 3.316, 0.343], [10.394, 5.24, 9.989], [7.06, 0.494, 8.904], [5.43, 7.529, 8.217], [1.861, 2.947, 4.518], [7.564, 9.263, 4.029], [4.968, 1.906, 9.403], [0.829, 0.496, 4.512], [3.982, 7.538, 2.029], [6.234, 7.578, 5.696], [1.58, 4.302, 2.545], [0.659, 6.239, 6.072], [7.912, 8.531, 9.179], [8.072, 10.204, 6.425], [5.584, 1.524, 7.003], [3.848, 1.849, 2.911], [3.413, 0.453, 5.586], [5.877, 8.63, 0.331], [4.104, 10.132, 1.766]], "Si": [[3.564, 2.517, 9.978], [9.992, 2.054, 0.952], [4.235, 0.936, 1.611], [4.982, 0.332, 6.052], [0.608, 3.413, 3.529], [5.066, 8.051, 6.699], [0.336, 6.483, 10.658], [6.241, 1.856, 8.462], [10.332, 0.67, 3.565], [4.827, 4.658, 0.523], [4.377, 8.728, 0.992], [1.819, 8.792, 10.344], [7.657, 10.632, 4.874], [1.823, 10.768, 5.683]], "Ta": [[3.449, 3.592, 3.586], [2.674, 6.181, 2.354], [0.976, 0.859, 8.916], [6.392, 7.33, 9.79], [1.98, 7.226, 5.27], [8.763, 4.359, 9.342], [7.803, 7.44, 4.516], [6.732, 4.261, 4.317], [7.238, 2.406, 1.36], [10.756, 8.317, 2.323], [8.315, 10.108, 8.287]], "Ti": [[9.768, 5.155, 5.976]]}}, "structure_relaxed_by_dft": {"cubic_cell_side_angstrom": 10.806, "positions_angstrom": {"N": [[10.648, 2.13, 2.588], [7.358, 3.014, 3.034], [1.405, 7.453, 3.363], [4.229, 4.742, 2.199], [3.575, 4.061, 10.41]], "O": [[1.751, 10.134, 9.447], [6.145, 0.397, 4.865], [10.397, 4.233, 4.461], [10.246, 10.077, 2.743], [8.685, 1.093, 1.126], [9.359, 7.499, 3.382], [7.946, 4.326, 5.573], [1.619, 6.216, 0.78], [3.41, 8.561, 10.508], [1.194, 9.108, 1.017], [8.903, 0.76, 4.384], [1.205, 0.544, 7.037], [3.315, 1.339, 0.379], [2.351, 2.094, 8.929], [7.344, 3.11, 8.656], [4.976, 3.693, 4.831], [9.895, 0.054, 8.679], [9.616, 4.373, 7.657], [2.951, 5.685, 4.318], [6.26, 3.829, 0.509], [8.909, 6.757, 5.899], [3.678, 7.447, 6.246], [5.102, 9.705, 6.82], [10.074, 7.286, 0.855], [6.94, 6.039, 3.541], [0.953, 7.65, 9.624], [1.724, 9.119, 5.615], [7.692, 5.878, 9.502], [5.832, 1.147, 1.328], [5.323, 6.09, 10.741], [0.183, 1.655, 10.538], [9.017, 3.323, 0.277], [10.361, 5.308, 9.964], [7.055, 0.579, 8.924], [5.384, 7.548, 8.255], [1.886, 2.953, 4.507], [7.598, 9.254, 4.05], [4.975, 1.997, 9.407], [0.835, 0.513, 4.511], [3.957, 7.513, 2.011], [6.301, 7.594, 5.772], [1.6, 4.314, 2.541], [0.685, 6.211, 6.078], [7.847, 8.562, 9.158], [8.055, 10.201, 6.446], [5.576, 1.555, 6.995], [3.858, 1.867, 2.87], [3.433, 0.443, 5.57], [5.875, 8.603, 0.356], [4.131, 10.102, 1.83]], "Si": [[3.536, 2.497, 10.008], [9.991, 2.049, 0.934], [4.248, 0.9, 1.606], [4.999, 0.342, 6.054], [0.645, 3.415, 3.522], [5.084, 8.069, 6.71], [0.311, 6.538, 10.652], [6.22, 1.932, 8.448], [10.336, 0.671, 3.554], [4.791, 4.622, 0.527], [4.369, 8.718, 1.01], [1.822, 8.808, 10.383], [7.673, 10.625, 4.881], [1.838, 10.746, 5.661]], "Ta": [[3.501, 3.577, 3.62], [2.664, 6.137, 2.354], [0.956, 0.854, 8.895], [6.359, 7.318, 9.805], [2.006, 7.186, 5.262], [8.754, 4.387, 9.336], [7.818, 7.414, 4.514], [6.712, 4.271, 4.248], [7.213, 2.401, 1.311], [10.774, 8.298, 2.346], [8.258, 10.15, 8.304]], "Ti": [[9.79, 5.137, 5.962]]}}, "run_times": ["a learned potential's quench at 7 K/ps in LAMMPS, 4 melts to a run, 4 runs (398 to 401 atoms): 3,429 to 3,519 s each on 4 vCPUs (AMD EPYC).", "a learned potential's quench of 6 small cells in LAMMPS (81 atoms): 168 s on 4 vCPUs (AMD EPYC).", "r²SCAN relaxation, 6 runs (81 to 84 atoms): 44 to 322 s each on 16 vCPUs (AMD EPYC, Intel Xeon).", "r²SCAN single point, 6 runs (81 to 84 atoms): 7 to 12 s each on 16 vCPUs (AMD EPYC, Intel Xeon).", "HSE06 single point, 6 runs (81 to 84 atoms): 19 to 38 s each on 16 vCPUs (AMD EPYC, Intel Xeon)."]}